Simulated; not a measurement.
{"material": "I4/mmm TiAl₃(112) on Fm-3m Cs₂PbCl₆(100)", "family": "metals on semiconductors and insulators", "design": {"substrate": "Cs2PbCl6", "film": "TiAl3", "fit": 1}, "method": "One abrupt interface between two stoichiometric slabs in vacuum, at 0 K, with the film strained to the substrate. Indices are on the axes of each space group's standard setting. Each crystal was relaxed beforehand in r²SCAN+rVV10 in VASP. The learned potential PET-MAD ranked its faces and endings, and with D3 chose the arrangement, and but for magnetic metals and some other magnets set the film's thinning and inner displacements and each slab's far face, which DFT holds as they are. r²SCAN+rVV10 in our DFT code (PAW, 480 eV, dipole correction) relaxed up to 6 Å on each side of the interface, and the same atoms of each slab alone, for up to three pairs of endings. The values are those of the pair with the highest work of separation less the cost of its two cuts, which is the potential's less what the bare slabs gain in DFT. Band edges are those of the unstrained bulk crystals in HSE06, plus any spin–orbit shift from r²SCAN in VASP, lined up by the atoms' potentials in each slab's middle, and followed to the interface along any field there.", "check_against_measurements": {"summary": "The barriers were compared with published measurements on 249 pairs, whatever face was measured and with a pair's two barriers related by its measured gap, and were 0.45 eV off for electrons and 0.53 for holes (root mean square), with the largest misses on wide gaps. Their differences between two substrates under one metal beat predicting none, though for electrons only narrowly without the gaps of over 5 eV, but those between two metals on one substrate didn't: they were 0.44 eV off against 0.38, though 70% of those measured at 0.2 eV or more had the right sign. The works were compared with those of 62 pairs, mostly from liquid drops on ceramics or glass and then raised by 28% (the median by which the solid metals' calculated surface energies exceed their liquids' measured surface tensions), and were 0.76 J/m² too high on average, most of all on nitrides, SiC and diamond, and their differences were worse than predicting none (1.04 against 0.54 J/m²). The dipole is unchecked. Where two metals' barriers were calculated to differ by 0.65 eV or more, the measured difference was typically a third of that, so a ranking of metals is the calculation's, and may not hold in real contacts. The 25 electron barriers that were calculated at 0.6 eV or less, with 1.5 eV or more for holes, were 0.5 eV too low on average. About a fifth of the library was added after this comparison: most of its magnets, ordered alloys and semimetals, every crystal of over 24 atoms, and those with Pr, Nd or a noble gas. Eleven electron barriers with those metals, seven of them Cr's, were then 0.77 eV off, or 0.43 without Cr on BN, which was 2.2 eV too low. Three more were stopped unfinished.", "properties": {"electron barrier": {"bar": "missed, with an error in a change of substrate of 0.63 eV, against a bar of 0.40 and 1.31 for predicting no change", "least_change_taken_as_resolved": "0.65 eV"}, "hole barrier": {"bar": "missed, with an error in a change of substrate of 0.80 eV, against a bar of 0.40 and 1.71 for predicting no change", "least_change_taken_as_resolved": "0.8 eV"}}, "failed": {"a barrier's change between two metals on one substrate": "an error of 0.44 eV, against a bar of 0.40 and 0.38 for predicting no change", "work of separation": "an error in a change of 1.04 J/m², against a bar of 0.45 and 0.54 for predicting no change"}}, "known_limit": "Against measurements of liquid metals on crystals with a gap, this method's works of separation did worse than predicting no change. They are those of ideal, clean faces, and can be many times the measured ones, above all on diamond, SiC and nitrides. Our DFT code often warns that a k-mesh, which is shifted off Γ, lacks the crystal's symmetry. For 107 bulk crystals with that warning, the HSE06 gaps were within 0.1 eV of VASP's. Its effect on the slabs is untested.", "warnings": ["Nothing tests how far the two crystals would react in time, or whether this interface could be grown. Other faces, endings or oxygen contents can give very different values."], "caution": "Some of these results are doubtful; see the notes after them.", "substrate": {"formula": "Cs2PbCl6", "space_group": "Fm-3m", "lattice_lengths_A": [10.377, 10.377, 10.377], "face": "(100)", "cells_in_the_ending": 1, "outer_planes_before_relaxing": "CsCl, PbCl₄ at 2.6 Å (the cut goes through a plane of Cs₂Cl₂, and leaves it partly filled, with CsCl)", "on_the_relaxed_bare_face": "each element's outermost atom lies at a depth of 0.0 Å for Cl, 0.3 Å for Cs and 2.6 Å for Pb", "hse06_gap_eV": 2.42, "r2scan_rvv10_gap_without_spin_orbit_coupling_eV": 1.59, "spin_orbit_coupling_included": true, "bare_ionisation_energy_eV": 6.84, "bare_electron_affinity_eV": 4.41}, "film": {"formula": "TiAl3", "space_group": "I4/mmm", "lattice_lengths_A": [3.816, 3.816, 8.548], "face": "(112)", "cells_in_the_ending": 1, "outer_planes_before_relaxing": "TiAl₃, TiAl₃ at 2.3 Å", "on_the_relaxed_bare_face": "each element's outermost atom lies at a depth of 0.0 Å for Al and 0.2 Å for Ti", "note": "The lattice lengths are the unstrained crystal's, and the bare levels the strained film's.", "bare_work_function_eV": 4.21}, "fit": "2 cells of TiAl₃(112) on 1 of Cs₂PbCl₆(100), with [3-1-1] along [011], in 53.8 Å² and 84 atoms; the film is strained by +2.6% and −3.9% in the plane and −0.1% along its normal", "values": {"electron_barrier_eV": 0.48, "hole_barrier_eV": 1.94, "work_of_separation_J_per_m2": 0.61, "shortest_distance_across_A": 2.26, "interface_dipole_eV": -0.68}, "standard_errors": {}, "definitions": {"electron_barrier_eV": "The substrate's conduction edge less the Fermi level.", "hole_barrier_eV": "The Fermi level less the substrate's valence edge.", "work_of_separation_J_per_m2": "The energy to part the interface into two relaxed slabs, with the film still strained.", "shortest_distance_across_A": "The shortest distance between an atom of the substrate and one of the film.", "interface_dipole_eV": "How far joining raises the film's levels against the substrate's, from where a common vacuum level puts them."}, "search": ["the learned potential PET-MAD, with D3's dispersion, relaxed 32 placings, and has a work of separation of 0.58 J/m² for this one", "Cs₂PbCl₆ ends, before relaxing and in one cell of its face, in CsCl, PbCl₄ at 2.6 Å (the cut goes through a plane of Cs₂Cl₂, and leaves it partly filled, with CsCl)", "TiAl₃ ends, before relaxing and in one cell of its face, in TiAl₃, TiAl₃ at 2.3 Å"], "other_endings": [], "bonding": "shortest distance across 2.26 Å (Ti–Cl, the film's atom first); contacts within 1.17 times their covalent radii and 0.7 Å of both atoms' shortest: Ti–Cl 1.9 per nm² at 2.26 Å, Al–Cs 3.7 per nm² at 3.97–4.10 Å", "structure": {"cell_A": [[7.337, 0.0, 0.0], [0.0, 7.337, 0.0], [0.0, 0.0, 50.4]], "symbols": "Cs Cl Pb Cl Cl Cl Cl Cl Cs Cs Cl Pb Cl Cl Cl Cl Cl Cs Cs Cl Pb Cl Cl Cl Cl Cl Cs Cs Cl Pb Cl Cl Cl Cl Cl Cs Ti Al Al Al Ti Al Al Al Ti Al Al Al Ti Al Al Al Ti Al Al Al Ti Al Al Al Ti Al Al Al Ti Al Al Al Ti Al Al Al Ti Al Al Al Ti Al Al Al Ti Al Al Al", "substrate_atoms": 36, "positions_from_the_learned_potential_A": [[3.66, 7.33, 7.74], [3.67, 3.66, 7.43], [3.67, 3.66, 10.0], [1.88, 5.46, 10.01], [5.45, 1.86, 10.01], [1.89, 1.86, 10.02], [5.45, 5.46, 10.01], [3.67, 3.67, 12.54], [0.01, 3.66, 12.61], [3.67, 7.33, 12.67], [7.34, 7.33, 12.71], [0.0, 0.0, 15.25], [5.54, 1.8, 15.25], [1.8, 5.54, 15.25], [5.54, 5.54, 15.25], [1.8, 1.8, 15.25], [0.0, -0.0, 17.8], [3.67, -0.0, 17.85], [-0.0, 3.67, 17.85], [3.67, 3.67, 17.9], [3.67, 3.67, 20.44], [1.87, 5.47, 20.44], [5.47, 1.87, 20.44], [1.87, 1.87, 20.44], [5.47, 5.47, 20.44], [3.67, 3.67, 23.0], [0.01, 3.68, 22.99], [3.67, 0.0, 23.06], [7.33, 0.01, 22.96], [0.01, 0.01, 25.48], [5.51, 1.86, 25.74], [1.84, 5.5, 25.7], [5.48, 5.54, 25.77], [1.88, 1.8, 25.77], [0.06, 7.29, 29.14], [0.04, 3.69, 27.82], [3.35, 6.86, 42.85], [1.69, 1.53, 42.97], [4.34, 2.31, 42.93], [6.14, 0.51, 42.93], [0.53, 0.36, 40.69], [2.33, 5.83, 40.61], [5.1, 6.78, 40.65], [3.28, 1.27, 40.65], [4.98, 1.15, 38.37], [3.15, 2.98, 38.37], [2.23, 0.23, 38.37], [4.07, 5.73, 38.37], [2.1, 1.93, 36.09], [3.94, 0.1, 36.09], [3.02, 4.69, 36.09], [1.19, 6.52, 36.09], [2.89, 6.39, 33.79], [1.06, 0.89, 33.82], [3.8, 1.81, 33.85], [5.65, 7.3, 33.81], [3.73, 3.56, 31.65], [5.38, 1.56, 31.55], [4.58, 6.22, 31.54], [2.79, 0.82, 31.57], [7.02, 3.19, 42.85], [5.35, 5.19, 42.97], [0.68, 5.98, 42.93], [2.47, 4.18, 42.93], [4.2, 4.03, 40.69], [6.0, 2.17, 40.61], [1.44, 3.11, 40.65], [6.94, 4.94, 40.65], [1.31, 4.81, 38.37], [6.82, 6.65, 38.37], [5.9, 3.9, 38.37], [0.4, 2.06, 38.37], [5.77, 5.6, 36.09], [0.27, 3.77, 36.09], [6.69, 1.02, 36.09], [4.86, 2.85, 36.09], [6.56, 2.72, 33.78], [4.76, 4.59, 33.87], [0.14, 5.49, 33.82], [1.98, 3.64, 33.85], [0.06, 7.23, 31.43], [1.74, 5.23, 31.54], [0.99, 2.63, 31.59], [6.4, 4.43, 31.57]], "relaxed_positions_A": [[3.66, 7.33, 7.74], [3.67, 3.66, 7.43], [3.67, 3.66, 10.0], [1.88, 5.46, 10.01], [5.45, 1.86, 10.01], [1.89, 1.86, 10.02], [5.45, 5.46, 10.01], [3.67, 3.67, 12.54], [0.01, 3.66, 12.61], [3.67, 7.33, 12.67], [7.34, 7.33, 12.71], [0.0, 0.0, 15.25], [5.54, 1.8, 15.25], [1.8, 5.54, 15.25], [5.54, 5.54, 15.25], [1.8, 1.8, 15.25], [0.0, 0.0, 17.8], [3.67, 0.0, 17.85], [0.0, 3.67, 17.85], [3.67, 3.67, 17.9], [3.67, 3.67, 20.44], [1.87, 5.47, 20.44], [5.47, 1.87, 20.44], [1.87, 1.87, 20.44], [5.47, 5.47, 20.44], [3.67, 3.67, 22.99], [0.0, 3.67, 23.02], [3.67, 0.0, 23.09], [7.33, 0.01, 22.96], [0.01, 0.01, 25.49], [5.49, 1.85, 25.74], [1.86, 5.5, 25.71], [5.47, 5.52, 25.76], [1.88, 1.83, 25.75], [0.16, 7.33, 29.1], [0.02, 3.68, 27.78], [3.36, 6.87, 42.84], [1.69, 1.53, 42.96], [4.35, 2.31, 42.92], [6.14, 0.52, 42.92], [0.53, 0.37, 40.68], [2.33, 5.84, 40.6], [5.11, 6.79, 40.64], [3.28, 1.28, 40.64], [4.98, 1.15, 38.37], [3.15, 2.99, 38.36], [2.23, 0.24, 38.37], [4.07, 5.74, 38.37], [2.1, 1.94, 36.09], [3.94, 0.11, 36.08], [3.02, 4.69, 36.09], [1.19, 6.53, 36.09], [2.89, 6.4, 33.77], [1.04, 0.87, 33.82], [3.82, 1.83, 33.83], [5.64, 7.3, 33.79], [3.71, 3.55, 31.61], [5.37, 1.55, 31.51], [4.56, 6.2, 31.51], [2.79, 0.84, 31.58], [7.02, 3.2, 42.84], [5.36, 5.2, 42.96], [0.68, 5.98, 42.92], [2.47, 4.19, 42.92], [4.2, 4.04, 40.68], [6.0, 2.17, 40.6], [1.44, 3.12, 40.64], [6.95, 4.94, 40.64], [1.32, 4.82, 38.37], [6.82, 6.66, 38.36], [5.9, 3.91, 38.37], [0.4, 2.07, 38.37], [5.77, 5.61, 36.09], [0.27, 3.78, 36.08], [6.69, 1.03, 36.09], [4.86, 2.86, 36.09], [6.56, 2.72, 33.77], [4.74, 4.58, 33.84], [0.14, 5.48, 33.8], [2.0, 3.66, 33.84], [0.07, 7.24, 31.36], [1.72, 5.21, 31.52], [1.0, 2.63, 31.62], [6.37, 4.41, 31.56]], "largest_force_eV_per_A": 0.012}, "notes_on_the_results": {"warnings": ["Cs₂PbCl₆'s bare levels, and so the dipole, are those of its partly filled plane, and may be far from a real surface's. So may the line-up, where the crystals hardly bond.", "The crystals have begun to react or mix, and the values include that. These atoms have lost at least half of their shortest bonds to their own crystal, and are bonded to the other: 1 Cl of Cs₂PbCl₆ (from Pb to Ti)."]}, "run_times": ["structure search with the learned potential PET-MAD and D3 (84 atoms): 153 s on 16 vCPUs (AMD EPYC).", "r²SCAN+rVV10 potentials and edges of a bulk crystal in our DFT code (9 atoms): 6 s on 16 vCPUs (AMD EPYC).", "HSE06 band edges of a bulk crystal in our DFT code (9 atoms): 17 s on 16 vCPUs (Intel Xeon).", "r²SCAN+rVV10 relaxation of a slab in our DFT code, 3 runs (36 to 84 atoms): 23 to 101 s each on 16 vCPUs (AMD EPYC).", "r²SCAN+rVV10 single point of a slab in our DFT code, 3 runs (36 to 84 atoms): 22 to 125 s each on 16 vCPUs (AMD EPYC, Intel Xeon)."]}